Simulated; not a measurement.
{"formula": "SrSc2In9", "space_group": "P4/mmm", "property": "orbital make-up of the electronic states", "method": {"name": "r²SCAN, with Löwdin's projections of the states", "program": "our DFT code", "known_error": "In our tests on 61 crystals, our DFT code and VASP agreed within 0.05 eV on a centre and 1 point on a share nine times in ten, but another choice of orbitals often changes a share by 10 to 60% of itself, and typically moves a centre by 0.1 eV, or by 0.3 for an early metal's d and 0.7 for a metal's p."}, "notes": ["Our DFT code projects the states on free atoms' orbitals, made orthogonal by Löwdin's method, and our own script averages over energy, so counts and shares are approximate.", "A shell's centre is the mean energy of the middle 80% of its filled states, over all its element's atoms, and its marks are the means around their 10% and 90% points. Its count includes its share of the bonds, so a formally empty shell has one too.", "Energies are from the Fermi level, and states are counted down to −17 eV. A shell may have gaps between its marks, so its centre is a mean and needn't be a level. Weight in a distant band can pull a mark far out, and the centre too.", "Densities of states are of both spins, and are converged to about 5%, except beside narrow peaks and in dips. Those at the Fermi level are averaged over about 0.1 eV, so beside a steep edge they take in its tail.", "The rest of the states lies in shells that aren't named, such as most elements' outer s, or in no orbital, as between the atoms. Most metals' empty p shells aren't projected on, so their neighbours' counts and shares take in part of that weight.", "The empty d shell of Sr is projected on for the shares, and not for the counts.", "The d shells of Sr and Sc are wide enough to take in part of the neighbours' states, so their weight in the filled states and at the Fermi level can be too high.", "These states are calculated without spin–orbit coupling, which would split In 5p."], "structure": {"cell": {"a": 4.602, "c": 13.809}, "sites": [["Sr", "1a", 0, 0, 0], ["Sc", "2g", 0, 0, 0.3446], ["In", "1c", 0.5, 0.5, 0], ["In", "2e", 0, 0.5, 0.5], ["In", "2h", 0.5, 0.5, 0.3381], ["In", "4i", 0, 0.5, 0.1813]], "relaxed_in": "r²SCAN", "starting_structure": "a guess, made by putting other elements into a known structure and scaling its cell"}, "values": {"filled_shells": {"Sc 3d": {"electrons_per_atom": 2.0, "centre_eV": -1.67, "lower_mark_eV": -5.1, "upper_mark_eV": -0.3}, "In 5s": {"electrons_per_atom": 1.2, "centre_eV": -5.32, "lower_mark_eV": -8.5, "upper_mark_eV": -1.6}, "In 5p": {"electrons_per_atom": 2.1, "centre_eV": -3.08, "lower_mark_eV": -7.3, "upper_mark_eV": -0.7}}, "states_at_the_fermi_level_per_eV_per_atom": 0.5, "mean_states_per_eV_per_atom_in_ranges_from_the_fermi_level": {"−1.5 to 0 eV": 0.49, "−0.3 to 0 eV": 0.46, "0 to 0.3 eV": 0.48, "0 to 1.5 eV": 0.55}, "shares_at_the_fermi_level_percent": {"In 5p": 44, "Sc 3d": 27, "In 5s": 18, "Sr 4d": 8, "the rest": 4}, "states_at_the_fermi_level_per_eV_per_atom_of_its_element": {"Sr 4d": 0.48, "Sc 3d": 0.8, "In 5s": 0.12, "In 5p": 0.29}}, "ground_state": {"method": "r²SCAN", "program": "our DFT code", "energy_above_hull_meV_per_atom": 43, "magnetic_order": "none"}, "notes_on_the_results": {"notes": ["Within 1.5 eV of the Fermi level the density of states, per eV and atom and averaged over about 0.1 eV, is highest (0.84) at the upper end of that range. Within 1.5 eV of the Fermi level it is lowest (0.39) at −0.35 eV."]}, "run_times": {"this_property": ["Our DFT code, r²SCAN single point with density of states, 2 runs (12 atoms, 192 k-points, 980-point k-mesh for the density of states): 24 to 26 s each on 16 vCPUs (AMD EPYC).", "Of these, the runs added for the analysis of the shells (methods run: r²SCAN) used 6.4 vCPU-minutes.", "Of these, the runs added for the analysis of the Fermi level (methods run: r²SCAN) used 6.9 vCPU-minutes.", "A calculation may also rest on runs that weren't added for it."]}}